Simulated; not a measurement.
{"material": "P6₃/mmc C(0001) on P-6m2 InSe(0001)", "family": "metals on semiconductors and insulators", "design": {"substrate": "InSe P-6m2", "film": "C P6_3/mmc", "fit": 1}, "method": "One abrupt interface between two stoichiometric slabs in vacuum, at 0 K, with the film strained to the substrate. Indices are on the axes of each space group's standard setting. Each crystal was relaxed beforehand in r²SCAN+rVV10 in VASP. The learned potential PET-MAD ranked its faces and endings, and with D3 chose the arrangement, and but for magnetic metals and some other magnets set the film's thinning and inner displacements and each slab's far face, which DFT holds as they are. r²SCAN+rVV10 in our DFT code (PAW, 480 eV, dipole correction) relaxed up to 6 Å on each side of the interface, and the same atoms of each slab alone, for up to three pairs of endings. The values are those of the pair with the highest work of separation less the cost of its two cuts, which is the potential's less what the bare slabs gain in DFT. Band edges are those of the unstrained bulk crystals in HSE06, plus any spin–orbit shift from r²SCAN in VASP, lined up by the atoms' potentials in each slab's middle, and followed to the interface along any field there.", "check_against_measurements": {"summary": "The barriers were compared with published measurements on 249 pairs, whatever face was measured and with a pair's two barriers related by its measured gap, and were 0.45 eV off for electrons and 0.53 for holes (root mean square), with the largest misses on wide gaps. Their differences between two substrates under one metal beat predicting none, though for electrons only narrowly without the gaps of over 5 eV, but those between two metals on one substrate didn't: they were 0.44 eV off against 0.38, though 70% of those measured at 0.2 eV or more had the right sign. The works were compared with those of 62 pairs, mostly from liquid drops on ceramics or glass and then raised by 28% (the median by which the solid metals' calculated surface energies exceed their liquids' measured surface tensions), and were 0.76 J/m² too high on average, most of all on nitrides, SiC and diamond, and their differences were worse than predicting none (1.04 against 0.54 J/m²). The dipole is unchecked. Where two metals' barriers were calculated to differ by 0.65 eV or more, the measured difference was typically a third of that, so a ranking of metals is the calculation's, and may not hold in real contacts. The 25 electron barriers that were calculated at 0.6 eV or less, with 1.5 eV or more for holes, were 0.5 eV too low on average. About a fifth of the library was added after this comparison: most of its magnets, ordered alloys and semimetals, every crystal of over 24 atoms, and those with Pr, Nd or a noble gas. Eleven electron barriers with those metals, seven of them Cr's, were then 0.77 eV off, or 0.43 without Cr on BN, which was 2.2 eV too low. Three more were stopped unfinished.", "properties": {"electron barrier": {"bar": "missed, with an error in a change of substrate of 0.63 eV, against a bar of 0.40 and 1.31 for predicting no change", "least_change_taken_as_resolved": "0.65 eV"}, "hole barrier": {"bar": "missed, with an error in a change of substrate of 0.80 eV, against a bar of 0.40 and 1.71 for predicting no change", "least_change_taken_as_resolved": "0.8 eV"}}, "failed": {"a barrier's change between two metals on one substrate": "an error of 0.44 eV, against a bar of 0.40 and 0.38 for predicting no change", "work of separation": "an error in a change of 1.04 J/m², against a bar of 0.45 and 0.54 for predicting no change"}}, "known_limit": "Against measurements of liquid metals on crystals with a gap, this method's works of separation did worse than predicting no change. They are those of ideal, clean faces, and can be many times the measured ones, above all on diamond, SiC and nitrides.", "warnings": ["Nothing tests how far the two crystals would react in time, or whether this interface could be grown. Other faces, endings or oxygen contents can give very different values."], "caution": "Some of these results are doubtful; see the notes after them.", "substrate": {"formula": "InSe", "space_group": "P-6m2", "lattice_lengths_A": [4.026, 4.026, 16.891], "face": "(0001)", "cells_in_the_ending": 1, "outer_planes_before_relaxing": "Se, In at 1.3 Å", "on_the_relaxed_bare_face": "each element's outermost atom lies at a depth of 0.0 Å for Se and 1.3 Å for In", "hse06_gap_eV": 1.1, "r2scan_rvv10_gap_without_spin_orbit_coupling_eV": 0.79, "spin_orbit_coupling_included": true, "bare_ionisation_energy_eV": 5.66, "bare_electron_affinity_eV": 4.56}, "film": {"formula": "C", "space_group": "P6_3/mmc", "lattice_lengths_A": [2.456, 2.456, 6.64], "face": "(0001)", "cells_in_the_ending": 1, "outer_planes_before_relaxing": "C₂, C₂ at 3.3 Å", "note": "The lattice lengths are the unstrained crystal's, and the bare levels the strained film's.", "bare_work_function_eV": 4.25}, "fit": "19 cells of C(0001) on 7 of InSe(0001), with [7-810] along [5-4-10], in 98.3 Å² and 264 atoms; the film is strained by −0.5% and −0.5% in the plane and +0.2% along its normal", "values": {"electron_barrier_eV": 0.0, "hole_barrier_eV": 1.1, "work_of_separation_J_per_m2": 0.28, "shortest_distance_across_A": 3.5, "interface_dipole_eV": -0.31}, "standard_errors": {"electron_barrier_eV": 0.2, "hole_barrier_eV": 0.2, "interface_dipole_eV": 0.2}, "definitions": {"electron_barrier_eV": "The substrate's conduction edge less the Fermi level.", "hole_barrier_eV": "The Fermi level less the substrate's valence edge.", "work_of_separation_J_per_m2": "The energy to part the interface into two relaxed slabs, with the film still strained.", "shortest_distance_across_A": "The shortest distance between an atom of the substrate and one of the film.", "interface_dipole_eV": "How far joining raises the film's levels against the substrate's, from where a common vacuum level puts them.", "standard_errors": "Rough allowances for tied endings, a field in a slab, charge in r²SCAN's bands or a semimetal's gap on the k-mesh. They aren't statistical, and leave out the method's own error."}, "search": ["the learned potential PET-MAD, with D3's dispersion, relaxed 32 placings, and has a work of separation of 0.23 J/m² for this one", "InSe ends, before relaxing and in one cell of its face, in Se, In at 1.3 Å", "C ends, before relaxing and in one cell of its face, in C₂, C₂ at 3.3 Å"], "other_endings": [], "bonding": "shortest distance across 3.50 Å (C–Se, the film's atom first); contacts within 1.17 times their covalent radii and 0.7 Å of both atoms' shortest: none", "structure": {"cell_A": [[-2.013, 10.46, 0.0], [-8.052, -6.973, 0.0], [0.0, 0.0, 57.6]], "symbols": "Se In In Se Se In In Se Se In In Se Se In In Se Se In In Se Se In In Se Se In In Se Se In In Se Se In In Se Se In In Se Se In In Se Se In In Se Se In In Se Se In In Se Se In In Se Se In In Se Se In In Se Se In In Se Se In In Se Se In In Se Se In In Se Se In In Se Se In In Se Se In In Se Se In In Se Se In In Se Se In In Se Se In In Se C C C C C C C C C C C C C C C C C C C C C C C C C C C C C C C C C C C C C C C C C C C C C C C C C C C C C C C C C C C C C C C C C C C C C C C C C C C C C C C C C C C C C C C C C C C C C C C C C C C C C C C C C C C C C C C C C C C C C C C C C C C C C C C C C C C C C C C C C C C C C C C C C C C C C C C C", "substrate_atoms": 112, "positions_from_the_learned_potential_A": [[-6.03, -3.48, 6.51], [-6.03, -1.16, 7.78], [-6.04, -1.16, 10.57], [-6.04, -3.49, 11.84], [-4.03, -2.32, 14.96], [-6.04, -3.49, 16.23], [-6.04, -3.49, 19.02], [-4.03, -2.32, 20.29], [-6.04, -3.49, 23.41], [-6.04, -1.16, 24.68], [-6.04, -1.16, 27.46], [-6.04, -3.49, 28.73], [-4.03, -2.32, 31.85], [-6.04, -3.49, 33.12], [-6.05, -3.5, 35.91], [-4.04, -2.33, 37.17], [-8.05, 0.01, 6.51], [-8.05, 2.33, 7.78], [-8.05, 2.32, 10.57], [-8.05, -0.0, 11.84], [-6.04, 1.16, 14.96], [-8.05, -0.0, 16.23], [-8.05, -0.0, 19.02], [-6.04, 1.16, 20.29], [-8.05, -0.0, 23.41], [-8.05, 2.32, 24.68], [-8.05, 2.32, 27.46], [-8.05, -0.0, 28.73], [-6.04, 1.16, 31.85], [-8.05, -0.0, 33.12], [-8.07, -0.01, 35.91], [-6.05, 1.14, 37.19], [-4.02, 0.01, 6.51], [-4.02, 2.33, 7.78], [-4.03, 2.32, 10.57], [-4.03, -0.0, 11.84], [-2.01, 1.16, 14.96], [-4.03, -0.0, 16.23], [-4.03, -0.0, 19.02], [-2.01, 1.16, 20.29], [-4.03, -0.0, 23.41], [-4.03, 2.32, 24.68], [-4.03, 2.32, 27.46], [-4.03, -0.0, 28.73], [-2.01, 1.16, 31.85], [-4.03, 0.0, 33.12], [-4.04, -0.01, 35.91], [-2.02, 1.15, 37.18], [-6.03, 3.49, 6.51], [-6.03, 5.82, 7.78], [-6.04, 5.81, 10.57], [-6.04, 3.49, 11.84], [-4.03, 4.65, 14.96], [-6.04, 3.49, 16.23], [-6.04, 3.49, 19.02], [-4.03, 4.65, 20.29], [-6.04, 3.49, 23.41], [-6.04, 5.81, 24.68], [-6.04, 5.81, 27.46], [-6.04, 3.49, 28.73], [-4.03, 4.65, 31.85], [-6.04, 3.49, 33.12], [-6.05, 3.46, 35.91], [-4.04, 4.63, 37.17], [-8.05, -6.97, 6.51], [-8.05, -4.64, 7.78], [-8.05, -4.65, 10.57], [0.0, 0.0, 11.84], [-8.05, 4.65, 14.96], [0.0, 0.0, 16.23], [0.0, 0.0, 19.02], [-8.05, 4.65, 20.29], [0.0, 0.0, 23.41], [-8.05, -4.65, 24.68], [-8.05, -4.65, 27.46], [0.0, 0.0, 28.73], [-8.05, 4.65, 31.85], [-8.05, -6.97, 33.12], [-2.02, 10.45, 35.91], [-8.05, 4.63, 37.18], [-2.01, 3.49, 6.51], [-2.01, 5.82, 7.78], [-2.01, 5.81, 10.57], [-2.01, 3.49, 11.84], [-8.05, -2.32, 14.96], [-2.01, 3.49, 16.23], [-2.01, 3.49, 19.02], [-8.05, -2.32, 20.29], [-2.01, 3.49, 23.41], [-2.01, 5.81, 24.68], [-2.01, 5.81, 27.46], [-2.01, 3.49, 28.73], [-8.05, -2.32, 31.85], [-2.02, 3.49, 33.12], [-2.02, 3.48, 35.91], [-8.06, -2.34, 37.18], [-4.02, 6.98, 6.51], [-2.01, -1.16, 7.78], [-2.01, -1.16, 10.57], [-4.03, 6.97, 11.84], [-2.01, 8.14, 14.96], [-4.03, 6.97, 16.23], [-4.03, 6.97, 19.02], [-2.01, 8.14, 20.29], [-4.03, 6.97, 23.41], [-2.01, -1.16, 24.68], [-2.01, -1.16, 27.46], [-4.03, 6.97, 28.73], [-2.01, 8.14, 31.85], [-4.03, 6.97, 33.12], [-4.03, 6.96, 35.91], [-2.03, 8.13, 37.18], [-1.34, 5.61, 51.09], [-0.91, 4.27, 51.09], [-1.32, 5.64, 47.58], [-2.28, 4.6, 47.58], [-1.35, 5.64, 44.12], [-0.92, 4.3, 44.13], [-1.37, 5.66, 40.65], [-2.33, 4.62, 40.64], [-5.47, 6.53, 51.09], [-5.04, 5.18, 51.09], [-5.46, 6.55, 47.58], [-6.41, 5.51, 47.58], [-5.48, 6.55, 44.12], [-5.05, 5.21, 44.13], [-5.51, 6.58, 40.65], [-6.46, 5.54, 40.65], [-3.67, 4.88, 51.09], [-3.24, 3.53, 51.09], [-3.65, 4.9, 47.58], [-4.61, 3.86, 47.58], [-3.68, 4.9, 44.13], [-3.25, 3.56, 44.12], [-3.71, 4.93, 40.65], [-4.66, 3.88, 40.65], [-1.86, 3.23, 51.09], [-1.44, 1.88, 51.09], [-1.85, 3.25, 47.58], [-2.81, 2.21, 47.58], [-1.87, 3.26, 44.13], [-1.46, 1.91, 44.12], [-1.91, 3.28, 40.64], [-2.86, 2.23, 40.64], [-7.59, -3.01, 51.09], [-7.16, -4.36, 51.09], [-7.57, -2.99, 47.58], [-8.53, -4.03, 47.58], [-7.6, -2.99, 44.13], [-7.18, -4.33, 44.12], [-7.63, -2.96, 40.65], [-8.58, -4.0, 40.64], [-5.78, -4.66, 51.09], [-7.37, 4.45, 51.09], [-5.77, -4.64, 47.58], [-6.73, -5.68, 47.58], [-5.8, -4.63, 44.13], [-7.39, 4.48, 44.13], [-5.82, -4.61, 40.65], [-6.78, -5.65, 40.65], [-6.0, 4.14, 51.09], [-5.57, 2.8, 51.09], [-5.98, 4.17, 47.58], [-6.94, 3.13, 47.58], [-6.01, 4.17, 44.12], [-5.58, 2.83, 44.12], [-6.04, 4.2, 40.65], [-6.99, 3.15, 40.65], [-4.2, 2.49, 51.09], [-3.77, 1.15, 51.09], [-4.18, 2.52, 47.58], [-5.14, 1.48, 47.58], [-4.2, 2.52, 44.12], [-3.79, 1.17, 44.12], [-4.24, 2.54, 40.65], [-5.19, 1.5, 40.65], [-2.39, 0.84, 51.09], [-1.97, -0.5, 51.09], [-2.38, 0.86, 47.58], [-3.34, -0.18, 47.58], [-2.41, 0.87, 44.13], [-1.99, -0.48, 44.13], [-2.44, 0.89, 40.66], [-3.39, -0.15, 40.65], [-2.61, 9.65, 51.09], [-2.18, 8.3, 51.09], [-2.59, 9.67, 47.58], [-3.55, 8.63, 47.58], [-2.62, 9.68, 44.13], [-2.2, 8.33, 44.13], [-2.65, 9.7, 40.65], [-3.6, 8.65, 40.65], [-8.12, -5.4, 51.09], [-9.71, 3.72, 51.09], [-8.1, -5.38, 47.58], [-1.01, 0.56, 47.58], [-8.13, -5.37, 44.13], [-9.72, 3.75, 44.12], [-8.16, -5.35, 40.64], [-1.06, 0.58, 40.65], [-8.33, 3.41, 51.09], [-7.9, 2.07, 51.09], [-8.32, 3.43, 47.58], [-9.27, 2.39, 47.58], [-8.34, 3.44, 44.12], [-7.92, 2.1, 44.12], [-8.36, 3.46, 40.66], [-9.32, 2.42, 40.65], [-6.53, 1.76, 51.09], [-6.1, 0.41, 51.09], [-6.51, 1.78, 47.58], [-7.47, 0.74, 47.58], [-6.54, 1.79, 44.13], [-6.12, 0.44, 44.12], [-6.57, 1.81, 40.65], [-7.52, 0.77, 40.65], [-4.73, 0.11, 51.09], [-4.3, -1.24, 51.09], [-4.71, 0.13, 47.58], [-5.67, -0.91, 47.58], [-4.74, 0.13, 44.13], [-4.32, -1.21, 44.13], [-4.77, 0.15, 40.64], [-5.72, -0.88, 40.64], [-2.92, -1.54, 51.09], [-4.51, 7.57, 51.09], [-2.91, -1.52, 47.58], [-3.87, -2.56, 47.58], [-2.94, -1.52, 44.12], [-4.52, 7.59, 44.13], [-2.96, -1.49, 40.66], [-3.92, -2.53, 40.66], [-3.14, 7.26, 51.09], [-2.71, 5.92, 51.09], [-3.12, 7.29, 47.58], [-4.08, 6.25, 47.58], [-3.15, 7.29, 44.12], [-2.73, 5.94, 44.12], [-3.18, 7.31, 40.65], [-4.14, 6.27, 40.65], [-8.86, 1.03, 51.09], [-8.43, -0.32, 51.09], [-8.85, 1.05, 47.58], [-1.75, 6.98, 47.58], [-8.87, 1.05, 44.12], [-8.45, -0.29, 44.12], [-8.9, 1.07, 40.65], [-1.8, 7.0, 40.65], [-7.06, -0.63, 51.09], [-6.63, -1.97, 51.09], [-7.04, -0.6, 47.58], [-8.0, -1.64, 47.58], [-7.07, -0.6, 44.13], [-6.65, -1.95, 44.12], [-7.1, -0.58, 40.64], [-8.05, -1.62, 40.65], [-5.26, -2.28, 51.09], [-4.83, -3.62, 51.09], [-5.24, -2.26, 47.58], [-6.2, -3.3, 47.58], [-5.27, -2.25, 44.13], [-4.84, -3.6, 44.13], [-5.3, -2.22, 40.65], [-6.25, -3.27, 40.65]], "relaxed_positions_A": [[-6.03, -3.48, 6.51], [-6.03, -1.16, 7.78], [-6.04, -1.16, 10.57], [-6.04, -3.49, 11.84], [-4.03, -2.32, 14.96], [-6.04, -3.49, 16.23], [-6.04, -3.49, 19.02], [-4.03, -2.32, 20.29], [-6.04, -3.49, 23.41], [-6.04, -1.16, 24.68], [-6.04, -1.16, 27.46], [-6.04, -3.49, 28.73], [-4.03, -2.32, 31.85], [-6.04, -3.49, 33.12], [-6.04, -3.49, 35.91], [-4.03, -2.32, 37.18], [-8.05, 0.01, 6.51], [-8.05, 2.33, 7.78], [-8.05, 2.32, 10.57], [-8.05, 0.0, 11.84], [-6.04, 1.16, 14.96], [-8.05, 0.0, 16.23], [-8.05, 0.0, 19.02], [-6.04, 1.16, 20.29], [-8.05, 0.0, 23.41], [-8.05, 2.32, 24.68], [-8.05, 2.32, 27.46], [-8.05, 0.0, 28.73], [-6.04, 1.16, 31.85], [-8.05, 0.0, 33.12], [-8.05, 0.0, 35.91], [-6.03, 1.16, 37.17], [-4.02, 0.01, 6.51], [-4.02, 2.33, 7.78], [-4.03, 2.32, 10.57], [-4.03, 0.0, 11.84], [-2.01, 1.16, 14.96], [-4.03, 0.0, 16.23], [-4.03, 0.0, 19.02], [-2.01, 1.16, 20.29], [-4.03, 0.0, 23.41], [-4.03, 2.32, 24.68], [-4.03, 2.32, 27.46], [-4.03, 0.0, 28.73], [-2.01, 1.16, 31.85], [-4.03, -0.0, 33.12], [-4.02, -0.0, 35.91], [-2.01, 1.16, 37.18], [-6.03, 3.49, 6.51], [-6.03, 5.82, 7.78], [-6.04, 5.81, 10.57], [-6.04, 3.49, 11.84], [-4.03, 4.65, 14.96], [-6.04, 3.49, 16.23], [-6.04, 3.49, 19.02], [-4.03, 4.65, 20.29], [-6.04, 3.49, 23.41], [-6.04, 5.81, 24.68], [-6.04, 5.81, 27.46], [-6.04, 3.49, 28.73], [-4.03, 4.65, 31.85], [-6.04, 3.49, 33.12], [-6.04, 3.48, 35.91], [-4.03, 4.65, 37.17], [-8.05, -6.97, 6.51], [-8.05, -4.64, 7.78], [-8.05, -4.65, 10.57], [0.0, 0.0, 11.84], [-8.05, 4.65, 14.96], [0.0, 0.0, 16.23], [0.0, 0.0, 19.02], [-8.05, 4.65, 20.29], [0.0, 0.0, 23.41], [-8.05, -4.65, 24.68], [-8.05, -4.65, 27.46], [0.0, 0.0, 28.73], [-8.05, 4.65, 31.85], [-8.05, -6.97, 33.12], [-2.01, 10.46, 35.91], [-8.05, 4.65, 37.18], [-2.01, 3.49, 6.51], [-2.01, 5.82, 7.78], [-2.01, 5.81, 10.57], [-2.01, 3.49, 11.84], [-8.05, -2.32, 14.96], [-2.01, 3.49, 16.23], [-2.01, 3.49, 19.02], [-8.05, -2.32, 20.29], [-2.01, 3.49, 23.41], [-2.01, 5.81, 24.68], [-2.01, 5.81, 27.46], [-2.01, 3.49, 28.73], [-8.05, -2.32, 31.85], [-2.01, 3.49, 33.12], [-2.01, 3.48, 35.91], [-8.05, -2.32, 37.18], [-4.02, 6.98, 6.51], [-2.01, -1.16, 7.78], [-2.01, -1.16, 10.57], [-4.03, 6.97, 11.84], [-2.01, 8.14, 14.96], [-4.03, 6.97, 16.23], [-4.03, 6.97, 19.02], [-2.01, 8.14, 20.29], [-4.03, 6.97, 23.41], [-2.01, -1.16, 24.68], [-2.01, -1.16, 27.46], [-4.03, 6.97, 28.73], [-2.01, 8.14, 31.85], [-4.03, 6.97, 33.12], [-4.03, 6.98, 35.91], [-2.01, 8.14, 37.18], [-1.32, 5.61, 50.9], [-0.9, 4.26, 50.9], [-1.31, 5.63, 47.39], [-2.27, 4.59, 47.39], [-1.39, 5.63, 44.04], [-0.96, 4.28, 44.04], [-1.37, 5.66, 40.67], [-2.32, 4.62, 40.67], [-5.46, 6.52, 50.9], [-5.03, 5.18, 50.9], [-5.44, 6.55, 47.39], [-6.4, 5.51, 47.39], [-5.52, 6.55, 44.04], [-5.09, 5.2, 44.04], [-5.51, 6.57, 40.67], [-6.46, 5.54, 40.67], [-3.65, 4.87, 50.9], [-3.23, 3.53, 50.9], [-3.64, 4.9, 47.39], [-4.6, 3.86, 47.39], [-3.72, 4.9, 44.04], [-3.29, 3.55, 44.04], [-3.7, 4.92, 40.68], [-4.66, 3.89, 40.68], [-1.85, 3.22, 50.9], [-1.43, 1.88, 50.9], [-1.84, 3.24, 47.39], [-2.8, 2.2, 47.39], [-1.91, 3.24, 44.04], [-1.49, 1.9, 44.04], [-1.9, 3.27, 40.67], [-2.86, 2.23, 40.67], [-7.57, -3.02, 50.9], [-7.15, -4.36, 50.9], [-7.56, -3.0, 47.39], [-8.52, -4.04, 47.39], [-7.64, -3.0, 44.04], [-7.21, -4.34, 44.04], [-7.63, -2.96, 40.67], [-8.58, -4.0, 40.67], [-5.77, -4.67, 50.9], [-7.36, 4.44, 50.9], [-5.76, -4.65, 47.39], [-6.72, -5.69, 47.39], [-5.83, -4.65, 44.04], [-7.42, 4.47, 44.04], [-5.83, -4.62, 40.67], [-6.78, -5.65, 40.67], [-5.99, 4.14, 50.9], [-5.56, 2.79, 50.9], [-5.97, 4.16, 47.39], [-6.93, 3.12, 47.39], [-6.04, 4.16, 44.04], [-5.62, 2.81, 44.04], [-6.03, 4.19, 40.67], [-6.99, 3.16, 40.67], [-4.18, 2.49, 50.9], [-3.76, 1.14, 50.9], [-4.17, 2.51, 47.39], [-5.13, 1.47, 47.39], [-4.24, 2.51, 44.04], [-3.82, 1.16, 44.04], [-4.23, 2.54, 40.67], [-5.19, 1.5, 40.67], [-2.38, 0.84, 50.9], [-1.96, -0.51, 50.9], [-2.37, 0.86, 47.39], [-3.33, -0.18, 47.39], [-2.44, 0.86, 44.04], [-2.02, -0.49, 44.04], [-2.44, 0.88, 40.68], [-3.39, -0.15, 40.67], [-2.6, 9.64, 50.9], [-2.17, 8.3, 50.9], [-2.58, 9.67, 47.39], [-3.54, 8.63, 47.39], [-2.66, 9.67, 44.04], [-2.23, 8.32, 44.04], [-2.65, 9.69, 40.67], [-3.6, 8.66, 40.67], [-8.1, -5.4, 50.9], [-9.69, 3.71, 50.9], [-8.09, -5.38, 47.39], [-0.99, 0.55, 47.39], [-8.16, -5.38, 44.04], [-9.75, 3.73, 44.04], [-8.16, -5.35, 40.67], [-1.06, 0.58, 40.67], [-8.32, 3.4, 50.9], [-7.89, 2.06, 50.9], [-8.3, 3.43, 47.39], [-9.26, 2.39, 47.39], [-8.37, 3.43, 44.04], [-7.95, 2.08, 44.04], [-8.37, 3.46, 40.67], [-9.32, 2.42, 40.67], [-6.52, 1.75, 50.9], [-6.09, 0.41, 50.9], [-6.5, 1.78, 47.39], [-7.46, 0.74, 47.39], [-6.57, 1.78, 44.04], [-6.15, 0.43, 44.04], [-6.56, 1.81, 40.67], [-7.52, 0.77, 40.67], [-4.71, 0.1, 50.9], [-4.29, -1.24, 50.9], [-4.7, 0.12, 47.39], [-5.66, -0.92, 47.39], [-4.78, 0.13, 44.04], [-4.35, -1.22, 44.04], [-4.77, 0.15, 40.67], [-5.72, -0.88, 40.67], [-2.91, -1.55, 50.9], [-4.5, 7.56, 50.9], [-2.9, -1.53, 47.39], [-3.86, -2.57, 47.39], [-2.97, -1.52, 44.04], [-4.56, 7.59, 44.04], [-2.97, -1.5, 40.67], [-3.92, -2.54, 40.68], [-3.12, 7.26, 50.9], [-2.7, 5.91, 50.9], [-3.11, 7.28, 47.39], [-4.07, 6.24, 47.39], [-3.19, 7.28, 44.04], [-2.76, 5.93, 44.04], [-3.18, 7.31, 40.67], [-4.13, 6.27, 40.67], [-8.85, 1.02, 50.9], [-8.42, -0.33, 50.9], [-8.83, 1.04, 47.39], [-1.74, 6.98, 47.39], [-8.91, 1.04, 44.04], [-8.49, -0.31, 44.04], [-8.9, 1.07, 40.67], [-1.8, 7.01, 40.67], [-7.04, -0.63, 50.9], [-6.62, -1.98, 50.9], [-7.03, -0.61, 47.39], [-7.99, -1.65, 47.39], [-7.11, -0.61, 44.04], [-6.68, -1.96, 44.04], [-7.1, -0.58, 40.67], [-8.05, -1.61, 40.67], [-5.24, -2.28, 50.9], [-4.82, -3.63, 50.9], [-5.23, -2.26, 47.39], [-6.19, -3.3, 47.39], [-5.3, -2.26, 44.05], [-4.88, -3.61, 44.04], [-5.3, -2.23, 40.67], [-6.25, -3.27, 40.67]], "largest_force_eV_per_A": 0.137}, "notes_on_the_results": {"warnings": ["The Fermi level has reached r²SCAN's own conduction band, whose carriers hold it back, so the barriers are less sure. The edges are read just behind the relaxed atoms.", "C has few states at its Fermi level, which its faces, strain or doping can therefore move, and it's calculated without spin–orbit coupling. On this k-mesh its slab shows a gap of 0.29 eV, within which that level is unsure, and the standard errors allow half of it."]}, "run_times": ["structure search with the learned potential PET-MAD and D3 (264 atoms): 1,252 s on 16 vCPUs (AMD EPYC).", "r²SCAN+rVV10 potentials and edges of a bulk crystal in our DFT code (8 atoms): 7 s on 16 vCPUs (AMD EPYC).", "HSE06 band edges of a bulk crystal in our DFT code (8 atoms): 10 s on 16 vCPUs (AMD EPYC).", "r²SCAN+rVV10 relaxation of a slab in our DFT code, 3 runs (112 to 264 atoms): 113 to 1,742 s each on 16 vCPUs (Intel Xeon).", "r²SCAN+rVV10 single point of a slab in our DFT code (264 atoms): 629 s on 60 vCPUs (Intel Xeon).", "r²SCAN+rVV10 single point of a slab in our DFT code, 2 runs (112 to 152 atoms): 136 to 618 s each on 16 vCPUs (Intel Xeon)."]}